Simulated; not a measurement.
{"formula": "ScSAt", "space_group": "Pmmn", "property": "Bader charges", "method": {"name": "r²SCAN+rVV10, with Bader's analysis of the density", "program": "our DFT code", "known_error": "In our tests on over 100 crystals, our DFT code's and VASP's mean charges of an element differed by 0.01 e in the median, and by about 0.3 e at most, in perchlorates, where our DFT code's match a calculation with all the electrons."}, "notes": ["A Bader charge is not an oxidation state: in a salt it's usually smaller, and in an alloy it also counts how the atoms share the space.", "Our own script averages the atoms' charges, and gives any maximum of the density on a bond between two like atoms of a non-metal or metalloid to those atoms.", "The values leave out spin–orbit coupling.", "The remaining notes are on the crystal's structure and ground state.", "Nearly all the compounds of At from which the hull is built are copies of like elements' compounds, so a missing competing phase is likelier than usual.", "Spin–orbit coupling, left out unless a result names it, is strong in At. In our r²SCAN tests it raised four astatides' formation energies by 0.2 eV per At atom, lowered KAtF₄'s by as much, and narrowed the astatides' gaps by up to 0.9 eV.", "The gap in r²SCAN+rVV10 is typically 20 to 30% too narrow, by our tests.", "With spin–orbit coupling a gap in r²SCAN+rVV10 is usually too narrow, so it needn't be nearer the real one than the gap without."], "values": {"mean_charges_e": {"Sc": 1.83, "S": -1.28, "At": -0.55}, "mean_basin_volumes_Å3": {"Sc": 10.6, "S": 29.5, "At": 52.2}}, "structure": {"origin_choice": 2, "cell": {"a": 3.958, "b": 5.063, "c": 9.21}, "sites": [["Sc", "2a", 0.25, 0.25, 0.1072], ["S", "2b", 0.25, 0.75, 0.073], ["At", "2b", 0.25, 0.75, 0.6519]], "relaxed_in": "r²SCAN+rVV10", "starting_structure": "a guess, made by putting other elements into another crystal's structure, with its cell estimated from like compounds, by learned potentials and a fit to DFT's volumes"}, "ground_state": {"method": "r²SCAN+rVV10", "program": "our DFT code", "energy_above_hull_meV_per_atom": 0, "magnetic_order": "none"}, "run_times": {"this_property": ["Our DFT code, r²SCAN+rVV10 single point with Bader charges (6 atoms, 210 k-points): 23 s on 4 vCPUs (Intel Xeon)."]}}